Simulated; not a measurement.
{"material": "Pnma InSbS₃(001) on Pnma MoO₃(100)", "family": "junctions of semiconductors and insulators", "design": {"substrate": "MoO3", "film": "InSbS3", "fit": 1}, "method": "One abrupt interface between two stoichiometric slabs in vacuum, at 0 K, with the film strained to the substrate. Indices are on the axes of each space group's standard setting. Each crystal was relaxed beforehand in r²SCAN+rVV10 in VASP. The learned potential PET-MAD ranked its faces and endings, and with D3 chose the arrangement, and but for magnetic metals and some other magnets set the film's thinning and inner displacements and each slab's far face, which DFT holds as they are. r²SCAN+rVV10 in our DFT code (PAW, 480 eV, dipole correction) relaxed up to 6 Å on each side of the interface, and the same atoms of each slab alone, for up to three pairs of endings. The values are those of the pair with the highest work of separation less the cost of its two cuts, which is the potential's less what the bare slabs gain in DFT. Band edges are those of the unstrained bulk crystals in HSE06, plus any spin–orbit shift from r²SCAN in VASP, lined up by the atoms' potentials in each slab's middle, and followed to the interface along any field there.", "check_against_measurements": {"summary": "The valence offsets were compared with published measurements on 103 pairs, whatever face was measured, and the conduction offsets on 40, many of them derived from measured gaps. They were 0.91 and 0.93 eV off (root mean square). Half of the valence offsets were within 0.38 eV, but 19 missed by over 1 eV, and the worst by 3.9 eV. Sorted afterwards, those with a face that is said to be made neutral by a partly filled plane, or with a warning of a field, did no better than predicting no change, and those with a gap of over 6 eV were about 1.2 eV off. The work and the dipole are unchecked. About a fifth of the library was added after this comparison: most of its magnets, ordered alloys and semimetals, every crystal of over 24 atoms, and those with Pr, Nd or a noble gas.", "properties": {"valence offset": {"bar": "missed, with a mean error in a change of 0.92 eV, against a bar of 0.35 and 1.76 for predicting no change", "least_change_taken_as_resolved": "0.95 eV"}, "conduction offset": {"bar": "missed, with a mean error in a change of 0.70 eV, against a bar of 0.35 and 1.42 for predicting no change", "least_change_taken_as_resolved": "0.95 eV"}}}, "warnings": ["Nothing tests how far the two crystals would react in time, or whether this interface could be grown. Other faces, endings or oxygen contents can give very different values."], "substrate": {"formula": "MoO3", "space_group": "Pnma", "lattice_lengths_A": [13.616, 3.687, 3.901], "face": "(100)", "cells_in_the_ending": 1, "outer_planes_before_relaxing": "O, MoO at 1.8 Å, O at 2.2 Å", "on_the_relaxed_bare_face": "each element's outermost atom lies at a depth of 0.0 Å for O and 1.7 Å for Mo", "hse06_gap_eV": 3.2, "r2scan_rvv10_gap_without_spin_orbit_coupling_eV": 2.25, "spin_orbit_coupling_included": true, "bare_ionisation_energy_eV": 9.57, "bare_electron_affinity_eV": 6.37}, "film": {"formula": "InSbS3", "space_group": "Pnma", "lattice_lengths_A": [9.315, 3.827, 13.332], "face": "(001)", "cells_in_the_ending": 1, "outer_planes_before_relaxing": "S, Sb at 0.8 Å, S at 1.2 Å, In at 2.2 Å", "on_the_relaxed_bare_face": "each element's outermost atom lies at a depth of 0.0 Å for S, 0.9 Å for Sb and 2.0 Å for In", "note": "The lattice lengths are the unstrained crystal's, and the bare levels the strained film's.", "hse06_gap_eV": 2.15, "r2scan_rvv10_gap_without_spin_orbit_coupling_eV": 1.7, "spin_orbit_coupling_included": true, "bare_ionisation_energy_eV": 6.54, "bare_electron_affinity_eV": 4.38}, "fit": "2 cells of InSbS₃(001) on 5 of MoO₃(100), with [010] along [001], in 71.9 Å² and 180 atoms; the film is strained by +1.9% and −1.1% in the plane and −0.2% along its normal", "values": {"valence_offset_eV": 2.47, "conduction_offset_eV": 1.41, "work_of_separation_J_per_m2": 0.19, "shortest_distance_across_A": 3.1, "interface_dipole_eV": -0.57, "alignment": "staggered (type II), with the lower conduction edge in MoO₃ and the higher valence edge in InSbS₃"}, "standard_errors": {}, "definitions": {"valence_offset_eV": "The film's valence edge less the substrate's.", "conduction_offset_eV": "The film's conduction edge less the substrate's.", "work_of_separation_J_per_m2": "The energy to part the interface into two relaxed slabs, with the film still strained.", "shortest_distance_across_A": "The shortest distance between an atom of the substrate and one of the film.", "interface_dipole_eV": "How far joining raises the film's levels against the substrate's, from where a common vacuum level puts them."}, "search": ["the learned potential PET-MAD, with D3's dispersion, relaxed 32 placings, and has a work of separation of 0.31 J/m² for this one", "MoO₃ ends, before relaxing and in one cell of its face, in O, MoO at 1.8 Å, O at 2.2 Å", "InSbS₃ ends, before relaxing and in one cell of its face, in S, Sb at 0.8 Å, S at 1.2 Å, In at 2.2 Å"], "other_endings": [], "bonding": "shortest distance across 3.10 Å (S–O, the film's atom first); contacts within 1.17 times their covalent radii and 0.7 Å of both atoms' shortest: none", "structure": {"cell_A": [[0.0, 3.901, 0.0], [-18.434, 0.0, 0.0], [0.0, 0.0, 53.76]], "symbols": "O Mo O O O O Mo O O Mo O O O O Mo O O Mo O O O O Mo O O Mo O O O O Mo O O Mo O O O O Mo O O Mo O O O O Mo O O Mo O O O O Mo O O Mo O O O O Mo O O Mo O O O O Mo O O Mo O O O O Mo O O Mo O O O O Mo O O Mo O O O O Mo O O Mo O O O O Mo O O Mo O O O O Mo O O Mo O O O O Mo O S Sb S In S S In S Sb S S Sb S In S S In S Sb S S Sb S In S S In S Sb S S Sb S In S S In S Sb S S Sb S In S S In S Sb S S Sb S In S S In S Sb S", "substrate_atoms": 120, "positions_from_the_learned_potential_A": [[-13.83, 0.11, 6.52], [-13.83, 0.28, 8.17], [-13.83, 2.02, 8.39], [-11.99, 3.89, 8.72], [-13.83, 0.0, 10.55], [-11.99, 1.88, 10.85], [-11.98, 3.61, 11.08], [-11.98, 3.77, 12.74], [-13.83, 1.82, 13.34], [-13.83, 1.65, 15.01], [-13.83, 3.82, 15.23], [-11.98, 1.95, 15.54], [-13.83, 1.95, 17.36], [-11.98, 0.08, 17.66], [-11.98, 2.25, 17.89], [-11.98, 2.08, 19.55], [-13.83, 0.13, 20.15], [-13.83, 0.27, 21.81], [-13.83, 2.0, 22.07], [-11.99, 3.88, 22.37], [-13.83, 3.89, 24.31], [-11.99, 1.86, 24.59], [-11.98, 3.59, 24.82], [-11.94, 3.76, 26.48], [-10.14, 0.11, 6.52], [-10.14, 0.28, 8.17], [-10.14, 2.02, 8.39], [-8.3, 3.89, 8.72], [-10.14, 0.0, 10.55], [-8.3, 1.88, 10.85], [-8.3, 3.61, 11.08], [-8.3, 3.77, 12.74], [-10.14, 1.82, 13.34], [-10.14, 1.65, 15.01], [-10.14, 3.82, 15.23], [-8.3, 1.95, 15.54], [-10.14, 1.95, 17.36], [-8.3, 0.08, 17.66], [-8.3, 2.25, 17.89], [-8.3, 2.08, 19.55], [-10.14, 0.13, 20.15], [-10.14, 0.27, 21.81], [-10.15, 2.0, 22.07], [-8.3, 3.88, 22.37], [-10.14, 3.88, 24.3], [-8.3, 1.86, 24.6], [-8.3, 3.59, 24.82], [-8.26, 3.76, 26.49], [-6.45, 0.11, 6.52], [-6.45, 0.28, 8.17], [-6.46, 2.02, 8.39], [-4.61, 3.89, 8.72], [-6.46, 0.0, 10.55], [-4.61, 1.88, 10.85], [-4.61, 3.61, 11.08], [-4.61, 3.77, 12.74], [-6.45, 1.82, 13.34], [-6.45, 1.65, 15.01], [-6.45, 3.82, 15.23], [-4.61, 1.95, 15.54], [-6.45, 1.95, 17.36], [-4.61, 0.08, 17.66], [-4.61, 2.25, 17.89], [-4.61, 2.08, 19.55], [-6.45, 0.13, 20.15], [-6.46, 0.28, 21.8], [-6.46, 2.0, 22.07], [-4.61, 3.88, 22.35], [-6.45, 3.88, 24.29], [-4.61, 1.86, 24.6], [-4.62, 3.58, 24.81], [-4.71, 3.76, 26.48], [-2.77, 0.11, 6.52], [-2.77, 0.28, 8.17], [-2.77, 2.02, 8.39], [-0.93, 3.89, 8.72], [-2.77, 0.0, 10.55], [-0.93, 1.88, 10.85], [-0.92, 3.61, 11.08], [-0.92, 3.77, 12.74], [-2.77, 1.82, 13.34], [-2.77, 1.65, 15.01], [-2.77, 3.82, 15.23], [-0.92, 1.95, 15.54], [-2.77, 1.95, 17.36], [-0.92, 0.08, 17.66], [-0.92, 2.25, 17.89], [-0.92, 2.08, 19.55], [-2.77, 0.13, 20.15], [-2.77, 0.27, 21.81], [-2.76, 2.0, 22.07], [-0.92, 3.88, 22.37], [-2.79, 3.88, 24.3], [-0.92, 1.87, 24.58], [-0.93, 3.6, 24.82], [-0.96, 3.76, 26.48], [-17.52, 0.11, 6.52], [-17.52, 0.28, 8.17], [-17.52, 2.02, 8.39], [-15.67, 3.89, 8.72], [-17.52, 0.0, 10.55], [-15.67, 1.88, 10.85], [-15.67, 3.61, 11.08], [-15.67, 3.77, 12.74], [-17.51, 1.82, 13.34], [-17.51, 1.65, 15.01], [-17.51, 3.82, 15.23], [-15.67, 1.95, 15.54], [-17.51, 1.95, 17.36], [-15.67, 0.08, 17.66], [-15.67, 2.25, 17.89], [-15.67, 2.08, 19.55], [-17.51, 0.13, 20.15], [-17.52, 0.27, 21.81], [-17.52, 2.0, 22.07], [-15.67, 0.01, 22.38], [-17.51, 3.89, 24.32], [-15.67, 1.98, 24.62], [-15.67, 0.25, 24.84], [-15.64, 0.07, 26.52], [-16.35, 3.74, 47.24], [-14.89, 1.78, 46.32], [-1.06, 1.79, 46.15], [-18.06, 3.74, 45.3], [-4.07, 3.75, 44.73], [-16.24, 1.79, 44.28], [-2.24, 1.79, 43.9], [-0.83, 3.74, 43.02], [-5.33, 3.75, 42.57], [-3.79, 1.8, 41.83], [-17.62, 1.8, 40.63], [-0.69, 3.75, 39.85], [-5.5, 3.74, 39.45], [-16.12, 1.79, 38.51], [-2.37, 1.82, 38.13], [-17.89, 3.75, 37.67], [-4.13, 3.77, 37.29], [-14.76, 1.82, 36.35], [-1.12, 1.81, 35.95], [-2.63, 3.77, 35.17], [-16.46, 3.76, 33.98], [-14.92, 1.82, 33.18], [-0.99, 1.82, 32.87], [-18.01, 3.77, 31.95], [-4.06, 3.76, 31.54], [-16.23, 1.81, 31.08], [-2.17, 1.81, 30.59], [-0.76, 3.77, 29.73], [-5.3, 3.76, 29.41], [-3.8, 1.81, 28.63], [-7.14, 3.74, 47.24], [-5.67, 1.78, 46.32], [-10.27, 1.79, 46.15], [-8.85, 3.74, 45.3], [-13.29, 3.75, 44.73], [-7.02, 1.79, 44.28], [-11.45, 1.79, 43.9], [-10.04, 3.74, 43.02], [-14.54, 3.75, 42.57], [-13.01, 1.8, 41.83], [-8.4, 1.8, 40.63], [-9.91, 3.75, 39.85], [-14.71, 3.74, 39.45], [-6.9, 1.79, 38.51], [-11.59, 1.82, 38.13], [-8.67, 3.75, 37.67], [-13.35, 3.77, 37.29], [-5.55, 1.82, 36.35], [-10.34, 1.81, 35.95], [-11.85, 3.77, 35.17], [-7.24, 3.76, 33.98], [-5.72, 1.82, 33.17], [-10.22, 1.82, 32.8], [-8.81, 3.77, 31.9], [-13.29, 3.76, 31.51], [-7.0, 1.81, 31.04], [-11.45, 1.82, 30.51], [-10.04, 3.77, 29.67], [-14.63, 3.77, 29.42], [-13.18, 1.81, 28.56]], "relaxed_positions_A": [[-13.83, 0.11, 6.52], [-13.83, 0.28, 8.17], [-13.83, 2.02, 8.39], [-11.99, 3.89, 8.72], [-13.83, 0.0, 10.55], [-11.99, 1.88, 10.85], [-11.98, 3.61, 11.08], [-11.98, 3.77, 12.74], [-13.83, 1.82, 13.34], [-13.83, 1.65, 15.01], [-13.83, 3.82, 15.23], [-11.98, 1.95, 15.54], [-13.83, 1.95, 17.36], [-11.98, 0.08, 17.66], [-11.98, 2.25, 17.89], [-11.98, 2.08, 19.55], [-13.83, 0.13, 20.15], [-13.83, 0.3, 21.81], [-13.83, 2.03, 22.04], [-11.99, 3.91, 22.35], [-13.82, 3.92, 24.2], [-11.98, 1.88, 24.49], [-11.98, 3.62, 24.71], [-11.91, 3.79, 26.37], [-10.14, 0.11, 6.52], [-10.14, 0.28, 8.17], [-10.14, 2.02, 8.39], [-8.3, 3.89, 8.72], [-10.14, 0.0, 10.55], [-8.3, 1.88, 10.85], [-8.3, 3.61, 11.08], [-8.3, 3.77, 12.74], [-10.14, 1.82, 13.34], [-10.14, 1.65, 15.01], [-10.14, 3.82, 15.23], [-8.3, 1.95, 15.54], [-10.14, 1.95, 17.36], [-8.3, 0.08, 17.66], [-8.3, 2.25, 17.89], [-8.3, 2.08, 19.55], [-10.14, 0.13, 20.15], [-10.14, 0.3, 21.81], [-10.15, 2.03, 22.03], [-8.3, 3.91, 22.33], [-10.13, 3.9, 24.16], [-8.29, 1.87, 24.48], [-8.29, 3.61, 24.69], [-8.24, 3.78, 26.35], [-6.45, 0.11, 6.52], [-6.45, 0.28, 8.17], [-6.46, 2.02, 8.39], [-4.61, 3.89, 8.72], [-6.46, 0.0, 10.55], [-4.61, 1.88, 10.85], [-4.61, 3.61, 11.08], [-4.61, 3.77, 12.74], [-6.45, 1.82, 13.34], [-6.45, 1.65, 15.01], [-6.45, 3.82, 15.23], [-4.61, 1.95, 15.54], [-6.45, 1.95, 17.36], [-4.61, 0.08, 17.66], [-4.61, 2.25, 17.89], [-4.61, 2.08, 19.55], [-6.45, 0.13, 20.15], [-6.46, 0.31, 21.81], [-6.45, 2.04, 22.02], [-4.61, 3.91, 22.34], [-6.46, 3.9, 24.11], [-4.62, 1.87, 24.47], [-4.62, 3.6, 24.66], [-4.75, 3.78, 26.32], [-2.77, 0.11, 6.52], [-2.77, 0.28, 8.17], [-2.77, 2.02, 8.39], [-0.93, 3.89, 8.72], [-2.77, 0.0, 10.55], [-0.93, 1.88, 10.85], [-0.92, 3.61, 11.08], [-0.92, 3.77, 12.74], [-2.77, 1.82, 13.34], [-2.77, 1.65, 15.01], [-2.77, 3.82, 15.23], [-0.92, 1.95, 15.54], [-2.77, 1.95, 17.36], [-0.92, 0.08, 17.66], [-0.92, 2.25, 17.89], [-0.92, 2.08, 19.55], [-2.77, 0.13, 20.15], [-2.76, 0.3, 21.81], [-2.76, 2.03, 22.03], [-0.92, 3.91, 22.35], [-2.78, 3.9, 24.18], [-0.93, 1.89, 24.5], [-0.92, 3.63, 24.72], [-0.95, 3.79, 26.37], [-17.52, 0.11, 6.52], [-17.52, 0.28, 8.17], [-17.52, 2.02, 8.39], [-15.67, 3.89, 8.72], [-17.52, 0.0, 10.55], [-15.67, 1.88, 10.85], [-15.67, 3.61, 11.08], [-15.67, 3.77, 12.74], [-17.51, 1.82, 13.34], [-17.51, 1.65, 15.01], [-17.51, 3.82, 15.23], [-15.67, 1.95, 15.54], [-17.51, 1.95, 17.36], [-15.67, 0.08, 17.66], [-15.67, 2.25, 17.89], [-15.67, 2.08, 19.55], [-17.51, 0.13, 20.15], [-17.51, 0.3, 21.81], [-17.51, 2.03, 22.04], [-15.67, 0.04, 22.36], [-17.51, 3.92, 24.2], [-15.67, 2.0, 24.54], [-15.67, 0.26, 24.75], [-15.66, 0.08, 26.41], [-16.33, 3.76, 47.22], [-14.87, 1.8, 46.3], [-1.04, 1.81, 46.13], [-18.05, 3.75, 45.29], [-4.05, 3.77, 44.71], [-16.22, 1.81, 44.26], [-2.22, 1.81, 43.89], [-0.81, 3.76, 43.0], [-5.31, 3.77, 42.56], [-3.77, 1.82, 41.81], [-17.6, 1.81, 40.62], [-0.68, 3.76, 39.84], [-5.48, 3.76, 39.43], [-16.1, 1.81, 38.49], [-2.35, 1.83, 38.11], [-17.87, 3.76, 37.65], [-4.12, 3.79, 37.27], [-14.74, 1.84, 36.33], [-1.1, 1.82, 35.93], [-2.61, 3.78, 35.15], [-16.44, 3.78, 33.96], [-14.9, 1.83, 33.21], [-0.96, 1.83, 32.79], [-17.98, 3.78, 31.9], [-3.96, 3.78, 31.48], [-16.17, 1.83, 31.06], [-2.13, 1.83, 30.5], [-0.7, 3.78, 29.66], [-5.25, 3.78, 29.4], [-3.78, 1.83, 28.53], [-7.12, 3.76, 47.22], [-5.65, 1.8, 46.3], [-10.25, 1.81, 46.13], [-8.83, 3.75, 45.29], [-13.27, 3.77, 44.71], [-7.0, 1.81, 44.26], [-11.43, 1.81, 43.89], [-10.03, 3.76, 43.0], [-14.52, 3.77, 42.56], [-12.99, 1.82, 41.81], [-8.38, 1.81, 40.62], [-9.89, 3.76, 39.84], [-14.69, 3.76, 39.43], [-6.89, 1.81, 38.49], [-11.57, 1.83, 38.11], [-8.65, 3.76, 37.65], [-13.33, 3.79, 37.27], [-5.53, 1.84, 36.33], [-10.32, 1.82, 35.93], [-11.83, 3.78, 35.15], [-7.22, 3.78, 33.96], [-5.7, 1.83, 33.19], [-10.18, 1.83, 32.72], [-8.77, 3.78, 31.83], [-13.2, 3.78, 31.46], [-6.94, 1.83, 31.02], [-11.41, 1.83, 30.43], [-9.98, 3.78, 29.58], [-14.59, 3.78, 29.43], [-13.17, 1.83, 28.48]], "largest_force_eV_per_A": 0.048}, "run_times": ["structure search with the learned potential PET-MAD and D3 (180 atoms): 503 s on 16 vCPUs (AMD EPYC).", "r²SCAN+rVV10 potentials and edges of a bulk crystal in our DFT code, 2 runs (16 to 20 atoms): 6 to 7 s each on 16 vCPUs (AMD EPYC, Intel Xeon).", "HSE06 band edges of a bulk crystal in our DFT code, 2 runs (16 to 20 atoms): 13 to 15 s each on 16 vCPUs (AMD EPYC, Intel Xeon).", "r²SCAN+rVV10 relaxation of a slab in our DFT code, 3 runs (60 to 180 atoms): 66 to 1,465 s each on 16 vCPUs (Intel Xeon).", "r²SCAN+rVV10 single point of a slab in our DFT code, 3 runs (60 to 180 atoms): 34 to 555 s each on 16 vCPUs (Intel Xeon)."]}